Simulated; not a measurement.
{"title": "Ordered monolayers of R–SO₃H (R = phenyl) on bare TiN(100)", "method": "Plane-wave PAW DFT in VASP 6.6.1, at 0 K with no vibrations. rev-vdW-DF2 relaxed the structures, and r²SCAN+rVV10, optB88-vdW and BEEF-vdW are single points on those. The three vdW-DFs use VASP's recommended PAW datasets at 500 eV, and r²SCAN+rVV10 harder ones at 600 eV. The single points have real-space projectors, a dipole correction and on a metal a finer mesh of k-points than the relaxations. Smearing is Gaussian, of 0.15 eV on a metal and otherwise 0.03, and energies are extrapolated to none. At each density, rigid molecules with extended chains were packed from random starts, the learned potential PET-MAD-S with D3 relaxed and varied the best of those, and DFT relaxed the lowest few. The free molecule is the lowest of up to four conformers, with its chain extended. Further searches started with a ring lying flat on the face, and at each density also with an upright molecule beside it. That one had to stay bound to the face.", "known_errors": "This kind of calculation missed our marks against measured monolayers, each of which was compared at its measured density, or else at the one with the lowest energy per molecule. For 33 layers the change of work function was off by 0.5 to 0.6 eV (69 to 87%, by the functional), mostly too negative, which is about as poor as guessing one value. Only 8 of those were measured from a clean face, and there rev-vdW-DF2 was off by 0.4 eV (56%). The tilts of 22 were off by 23° (109%), mostly too large. The thicknesses of 13 were off by 18%, and the densities of 18 by 19%, both mostly too small. The energies are unchecked. A second, harder search of 55 random layers found a packing over 0.1 eV lower for 3 of them, by up to 0.3 eV (16%). It moved their changes of work function, which depend strongly on the packing, by about 0.14 eV (12%) on average, and by up to 1.6 eV. Finer k-points moved 16 layers' energies by at most 0.02 eV (0.3% on average). The layer is a perfect crystal with at most three molecules in its cell, on a flat face. So small a cell can space the heads unevenly, which overstates a layer's crowding. A real layer has disordered chains, domains and pinholes, and may rebuild the face, as thiolates do on Cu, Ag and Au by binding adatoms. The search started from the stated form of the head, with acidic protons free to move, so another form may be lower. No barrier to forming the layer, or to its falling apart, was calculated. The energies leave out the entropy that a gas loses on binding, and any solvent, so they don't by themselves say which density forms. ", "face": {"name": "bare TiN(100)", "made": "The slab was cut from the bulk crystal, with 4 atomic layers. The lowest 2 are held at the bulk's places. It keeps the lattice constants of r²SCAN+rVV10, and was relaxed again in each layer's own cell."}, "molecule": {"formula": "C₆H₆O₃S", "smiles": "OS(=O)(=O)c1ccccc1", "R": "phenyl"}, "equation": "R–SO₃H → RSO₃* + ½ H₂", "notation": "* marks what is on the face, and a negative energy is downhill from the clean face and the gas. A tilt is from the face's normal, and the thickness runs from the clean face's highest atom to each molecule's highest, both other than H, and is averaged over the cell's molecules. The change of work function is that of the vacuum level over the face, against that under the slab.", "layers": [{"molecules_per_nm²": 4.48, "area_per_molecule_Å²": 22.3, "molecules_in_the_cell": 2, "k_points": "4×10", "energy_of_the_equation_per_molecule_eV": {"rev-vdW-DF2": -2.68, "r²SCAN+rVV10": -3.05, "optB88-vdW": -3.05, "BEEF-vdW": -2.17}, "energy_per_area_in_rev-vdW-DF2_eV_per_nm²": -12.0, "change_of_work_function_eV": {"rev-vdW-DF2": 0.34, "r²SCAN+rVV10": 0.49, "optB88-vdW": 0.38, "BEEF-vdW": 0.49}, "work_function_of_the_clean_slab_eV": {"rev-vdW-DF2": 3.18, "r²SCAN+rVV10": 2.79, "optB88-vdW": 3.19, "BEEF-vdW": 3.14}, "tilt_of_each_tail_degrees": [46, 26], "thickness_Å": 6.6, "each_molecule's_bonds_to_the_face_Å": ["O–Ti 2.07, O–Ti 2.08", "O–Ti 2.03, O–Ti 2.12"], "packings_relaxed_with_the_potential": 80, "DFT's_other_packings_above_it_eV_per_molecule": [0.04, 0.08]}, {"molecules_per_nm²": 3.74, "area_per_molecule_Å²": 26.8, "molecules_in_the_cell": 1, "k_points": "7×10", "energy_of_the_equation_per_molecule_eV": {"rev-vdW-DF2": -2.82, "r²SCAN+rVV10": -3.17, "optB88-vdW": -3.17, "BEEF-vdW": -2.49}, "energy_per_area_in_rev-vdW-DF2_eV_per_nm²": -10.5, "change_of_work_function_eV": {"rev-vdW-DF2": 0.45, "r²SCAN+rVV10": 0.6, "optB88-vdW": 0.48, "BEEF-vdW": 0.59}, "work_function_of_the_clean_slab_eV": {"rev-vdW-DF2": 3.2, "r²SCAN+rVV10": 2.8, "optB88-vdW": 3.2, "BEEF-vdW": 3.15}, "tilt_of_each_tail_degrees": [39], "thickness_Å": 6.3, "each_molecule's_bonds_to_the_face_Å": ["O–Ti 2.05, O–Ti 2.12"], "packings_relaxed_with_the_potential": 66, "DFT's_other_packings_above_it_eV_per_molecule": [0.0, 0.03]}, {"molecules_per_nm²": 3.2, "area_per_molecule_Å²": 31.2, "molecules_in_the_cell": 2, "k_points": "5×6", "energy_of_the_equation_per_molecule_eV": {"rev-vdW-DF2": -2.99, "r²SCAN+rVV10": -3.34, "optB88-vdW": -3.33, "BEEF-vdW": -2.69}, "energy_per_area_in_rev-vdW-DF2_eV_per_nm²": -9.6, "change_of_work_function_eV": {"rev-vdW-DF2": 0.5, "r²SCAN+rVV10": 0.64, "optB88-vdW": 0.53, "BEEF-vdW": 0.63}, "work_function_of_the_clean_slab_eV": {"rev-vdW-DF2": 3.18, "r²SCAN+rVV10": 2.79, "optB88-vdW": 3.19, "BEEF-vdW": 3.14}, "tilt_of_each_tail_degrees": [24, 66], "thickness_Å": 6.0, "each_molecule's_bonds_to_the_face_Å": ["O–Ti 2.07, O–Ti 2.15", "O–Ti 2.11, O–Ti 2.12"], "packings_relaxed_with_the_potential": 80, "DFT's_other_packings_above_it_eV_per_molecule": [0.12, 0.16]}], "between_the_densities": {"molecules_per_nm²_with_the_lowest_energy_per_molecule": {"rev-vdW-DF2": 3.2, "r²SCAN+rVV10": 3.2, "optB88-vdW": 3.2, "BEEF-vdW": 3.2}, "one_density_is_within_0.05_eV_of_the_lowest_in_every_method": true, "energy_of_each_added_molecule_eV": {"from 3.20 to 3.74 per nm²": {"rev-vdW-DF2": -1.8, "r²SCAN+rVV10": -2.1, "optB88-vdW": -2.2, "BEEF-vdW": -1.2}, "from 3.74 to 4.48 per nm²": {"rev-vdW-DF2": -2.0, "r²SCAN+rVV10": -2.5, "optB88-vdW": -2.4, "BEEF-vdW": -0.6}}, "note": "An added molecule's energy is a small difference between two layers, which magnifies their errors several times."}, "structure_of_one_layer": {"molecules_per_nm²": 4.48, "cell_Å": [[-0.0, 10.77, 0.0], [-4.142, -0.828, 0.0], [0.0, 0.0, 30.0]], "atoms_Å": ["Ti -0.41 2.07 1.00 held", "N -2.49 1.66 1.00 held", "Ti -2.49 1.66 3.11 held", "N -0.41 2.07 3.11 held", "Ti -0.42 2.09 5.22", "N -2.49 1.66 5.26", "Ti -2.50 1.65 7.36", "N -2.89 3.74 7.33", "Ti -2.90 3.73 1.00 held", "N -0.83 4.14 1.00 held", "Ti -0.83 4.14 3.11 held", "N -2.90 3.73 3.11 held", "Ti -2.90 3.73 5.25", "N -0.83 4.15 5.27", "Ti -0.83 4.14 7.38", "N -1.24 6.20 7.31", "Ti -3.73 7.87 1.00 held", "N -1.66 8.28 1.00 held", "Ti -1.66 8.28 3.11 held", "N -3.73 7.87 3.11 held", "Ti -3.72 7.85 5.22", "N -1.65 8.28 5.25", "Ti -1.65 8.29 7.35", "N -2.07 -0.41 7.35", "Ti -2.07 -0.41 1.00 held", "N 0.00 0.00 1.00 held", "Ti 0.00 0.00 3.11 held", "N -2.07 -0.41 3.11 held", "Ti -2.07 -0.41 5.23", "N -0.00 0.00 5.24", "Ti 0.00 -0.00 7.24", "N -0.44 2.05 7.30", "Ti -1.24 6.21 1.00 held", "N -3.31 5.80 1.00 held", "Ti -3.31 5.80 3.11 held", "N -1.24 6.21 3.11 held", "Ti -1.24 6.21 5.24", "N -3.31 5.79 5.27", "Ti -3.31 5.81 7.39", "N -3.71 7.89 7.28", "O -4.78 3.11 9.44", "S -3.66 2.58 10.28", "O -2.79 1.70 9.42", "O -2.96 3.61 11.00", "C -4.35 1.50 11.50", "C -4.86 0.25 11.14", "C -5.47 -0.54 12.11", "C -5.52 -0.11 13.44", "C -4.97 1.13 13.80", "C -4.39 1.94 12.82", "H -4.78 -0.10 10.12", "H -5.91 -1.49 11.82", "H -6.01 -0.73 14.19", "H -5.00 1.46 14.83", "H -3.96 2.91 13.08", "O -5.57 7.33 9.36", "S -4.32 7.15 10.16", "O -3.48 6.11 9.47", "O -3.69 8.42 10.43", "C -4.80 6.48 11.72", "C -4.47 7.21 12.87", "C -4.86 6.72 14.12", "C -5.56 5.51 14.21", "C -5.88 4.80 13.05", "C -5.50 5.27 11.80", "H -3.91 8.13 12.78", "H -4.60 7.28 15.02", "H -5.87 5.13 15.19", "H -6.45 3.87 13.11", "H -5.76 4.71 10.90"]}, "run_times": ["rev-vdW-DF2 relaxation of a molecule in VASP, with the learned potential PET-MAD-S choosing the steps (16 atoms): 421 s on 32 vCPUs (Intel Xeon).", "single points of a molecule in VASP, in rev-vdW-DF2, optB88-vdW, BEEF-vdW (16 atoms): 269 s on 32 vCPUs (AMD EPYC).", "single points of a molecule in VASP, in r²SCAN+rVV10 (16 atoms): 225 s on 32 vCPUs (AMD EPYC).", "rev-vdW-DF2 relaxation of a molecule in VASP, with the learned potential PET-MAD-S choosing the steps (2 atoms): 160 s on 8 vCPUs (AMD EPYC).", "single points of a molecule in VASP, in rev-vdW-DF2, optB88-vdW, BEEF-vdW (2 atoms): 206 s on 8 vCPUs (AMD EPYC).", "single points of a molecule in VASP, in r²SCAN+rVV10 (2 atoms): 183 s on 8 vCPUs (AMD EPYC).", "search over packings with the learned potential PET-MAD-S and D3, 5 runs (70 to 86 atoms): 385 to 563 s each on 32 vCPUs (AMD EPYC, Intel Xeon).", "rev-vdW-DF2 relaxation in VASP, with the learned potential PET-MAD-S choosing the steps, 8 runs (56 to 86 atoms): 743 to 6,266 s each on 32 vCPUs (AMD EPYC).", "rev-vdW-DF2 relaxation in VASP, with the learned potential PET-MAD-S choosing the steps, 8 runs (24 to 40 atoms): 766 to 3,110 s each on 16 vCPUs (AMD EPYC).", "single points in VASP, in rev-vdW-DF2, optB88-vdW, BEEF-vdW, 4 runs (56 to 86 atoms): 2,346 to 4,226 s each on 32 vCPUs (AMD EPYC).", "single points in VASP, in rev-vdW-DF2, optB88-vdW, BEEF-vdW, 4 runs (24 to 40 atoms): 1,912 to 3,334 s each on 16 vCPUs (AMD EPYC, Intel Xeon).", "single points in VASP, in r²SCAN+rVV10, 6 runs (24 to 86 atoms): 1,775 to 5,809 s each on 32 vCPUs (AMD EPYC, Intel Xeon).", "single points in VASP, in rev-vdW-DF2, with spin, 2 runs (70 to 86 atoms): 621 to 1,648 s each on 32 vCPUs (AMD EPYC).", "search over packings with the learned potential PET-MAD-S and D3, 2 runs (39 atoms): 183 to 281 s each on 16 vCPUs (AMD EPYC).", "single points in VASP, in rev-vdW-DF2, with spin (39 atoms): 874 s on 16 vCPUs (AMD EPYC)."]}